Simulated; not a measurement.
{"formula": "La2PH3", "space_group": "P-3m1", "property": "Bader charges", "method": {"name": "r²SCAN, with Bader's analysis of the density", "program": "our DFT code", "known_error": "In our tests on over 100 crystals, our DFT code's and VASP's mean charges of an element differed by 0.01 e in the median, and by about 0.3 e at most, in perchlorates, where our DFT code's match a calculation with all the electrons."}, "notes": ["A Bader charge is not an oxidation state: in a salt it's usually smaller, and in an alloy it also counts how the atoms share the space.", "Our own script averages the atoms' charges, and gives any maximum of the density on a bond between two like atoms of a non-metal or metalloid to those atoms.", "The remaining notes are on the crystal's structure and ground state.", "The gap in r²SCAN is typically 20 to 30% too narrow, by our tests."], "values": {"mean_charges_e": {"La": 1.78, "P": -1.63, "H": -0.64}, "mean_basin_volumes_Å3": {"La": 20.8, "P": 29.7, "H": 9.0}}, "structure": {"cell": {"a": 4.114, "c": 6.699}, "sites": [["La", "2d", "1/3", "2/3", 0.2713], ["P", "1a", 0, 0, 0], ["H", "1b", 0, 0, 0.5], ["H", "2d", "1/3", "2/3", 0.6382]], "relaxed_in": "r²SCAN", "starting_structure": "a guess, made by putting other elements into another crystal's structure, and relaxing or resizing it with learned potentials"}, "ground_state": {"method": "r²SCAN", "program": "our DFT code", "energy_above_hull_meV_per_atom": 0, "magnetic_order": "none"}, "run_times": {"this_property": ["Our DFT code, r²SCAN single point with Bader charges (6 atoms, 450 k-points): 9 s on 4 vCPUs (Intel Xeon)."]}}